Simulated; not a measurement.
{"material": "Fm-3m Ca(100) on Cmcm Sr₃Sn₂O₇(100)", "family": "metals on semiconductors and insulators", "design": {"substrate": "Sr3Sn2O7", "film": "Ca", "fit": 1}, "method": "One abrupt interface between two stoichiometric slabs in vacuum, at 0 K, with the film strained to the substrate. Each crystal was relaxed beforehand in r²SCAN+rVV10 in VASP. The learned potential PET-MAD ranked its faces and endings, and with D3 chose the arrangement, and but for a ferromagnet set the film's thinning and inner displacements and each slab's far face, which DFT holds as they are. r²SCAN+rVV10 in our DFT code (PAW, 480 eV, dipole correction) relaxed up to 6 Å on each side of the interface, and the same atoms of each slab alone, for up to three pairs of endings. The values are those of the pair with the highest work of separation less what its two cuts cost in the potential. Band edges are those of the unstrained bulk crystals in HSE06, plus any spin–orbit shift from r²SCAN in VASP, lined up by the atoms' potentials in each slab's middle, and followed to the interface along any field there.", "check_against_measurements": {"summary": "The barriers were compared with published measurements on 249 pairs, whatever face was measured and with a pair's two barriers related by its measured gap, and were 0.45 eV off for electrons and 0.53 for holes (root mean square), with the largest misses on wide gaps. Their differences between two substrates under one metal beat predicting none, though for electrons only narrowly without the gaps of over 5 eV, but those between two metals on one substrate didn't: they were 0.44 eV off against 0.38, though 70% of those measured at 0.2 eV or more had the right sign. The works were compared with those of 62 pairs, mostly from liquid drops on ceramics or glass and then raised by 28% (the median by which the solid metals' calculated surface energies exceed their liquids' measured surface tensions), and were 0.76 J/m² too high on average, most of all on nitrides, SiC and diamond, and their differences were worse than predicting none (1.04 against 0.54 J/m²). The dipole is unchecked. Where two metals' barriers were calculated to differ by 0.65 eV or more, the measured difference was typically a third of that, so a ranking of metals is the calculation's, and may not hold in real contacts. The 25 electron barriers that were calculated at 0.6 eV or less, with 1.5 eV or more for holes, were 0.5 eV too low on average. About a fifth of the library was added after this comparison: most of its magnets, ordered alloys and semimetals, every crystal of over 24 atoms, and those with Pr, Nd or a noble gas. Eleven electron barriers with those metals, seven of them Cr's, were then 0.77 eV off, or 0.43 without Cr on BN, which was 2.2 eV too low. Three more were stopped unfinished.", "properties": {"electron barrier": {"bar": "missed, with an error in a change of substrate of 0.63 eV, against a bar of 0.40 and 1.31 for predicting no change", "least_change_taken_as_resolved": "0.65 eV"}, "hole barrier": {"bar": "missed, with an error in a change of substrate of 0.80 eV, against a bar of 0.40 and 1.71 for predicting no change", "least_change_taken_as_resolved": "0.8 eV"}}, "failed": {"a barrier's change between two metals on one substrate": "an error of 0.44 eV, against a bar of 0.40 and 0.38 for predicting no change", "work of separation": "an error in a change of 1.04 J/m², against a bar of 0.45 and 0.54 for predicting no change"}}, "known_limit": "Against measurements of liquid metals on crystals with a gap, this method's works of separation did worse than predicting no change. They are those of ideal, clean faces, and can be many times the measured ones, above all on diamond, SiC and nitrides. Our DFT code often warns that a k-mesh, which is shifted off Γ, lacks the crystal's symmetry. For 107 bulk crystals with that warning, the HSE06 gaps were within 0.1 eV of VASP's. Its effect on the slabs is untested.", "warnings": ["Nothing tests whether the two crystals would react, or whether this interface could be grown. Other faces, endings or oxygen contents can give very different values."], "caution": "Some of these results are doubtful; see the notes after them.", "substrate": {"formula": "Sr3Sn2O7", "space_group": "Cmcm", "lattice_lengths_A": [20.533, 5.791, 5.709], "face": "(100)", "cells_in_the_ending": 1, "outer_planes_before_relaxing": "Sr₂O₂, Sn₂O₂ at 1.9 Å, O₂ at 2.3 Å", "hse06_gap_eV": 4.13, "spin_orbit_coupling_included": true, "bare_ionisation_energy_eV": 5.35, "bare_electron_affinity_eV": 1.22}, "film": {"formula": "Ca", "space_group": "Fm-3m", "lattice_lengths_A": [5.555, 5.555, 5.555], "face": "(100)", "cells_in_the_ending": 1, "outer_planes_before_relaxing": "Ca, Ca at 2.8 Å", "bare_work_function_eV": 2.87}, "fit": "2 cells of Ca(100) on 1 of Sr₃Sn₂O₇(100), with [010] along [001], in 33.1 Å² and 58 atoms; the film is strained by +4.2% and +2.8% in the plane and −6.6% along its normal", "values": {"electron_barrier_eV": -0.2, "hole_barrier_eV": 4.33, "work_of_separation_J_per_m2": 1.4, "shortest_distance_across_A": 2.21, "interface_dipole_eV": 1.86}, "standard_errors": {"electron_barrier_eV": 0.2, "hole_barrier_eV": 0.2}, "definitions": {"electron_barrier_eV": "The substrate's conduction edge less the Fermi level.", "hole_barrier_eV": "The Fermi level less the substrate's valence edge.", "work_of_separation_J_per_m2": "The energy to part the interface into two relaxed slabs, with the film still strained.", "shortest_distance_across_A": "The shortest distance between an atom of the substrate and one of the film.", "interface_dipole_eV": "How far joining raises the film's levels against the substrate's, from where a common vacuum level puts them.", "standard_errors": "Rough allowances for tied endings, a field in a slab or charge in r²SCAN's bands. They aren't statistical, and leave out the method's own error."}, "search": ["the learned potential PET-MAD, with D3's dispersion, relaxed 32 placings, and has a work of separation of 1.64 J/m² for this one", "Sr₃Sn₂O₇ ends, before relaxing and in one cell of its face, in Sr₂O₂, Sn₂O₂ at 1.9 Å, O₂ at 2.3 Å"], "other_endings": [], "bonding": "shortest distance across 2.21 Å (Ca–O, the film's atom first); contacts within 1.17 times their covalent radii and 0.7 Å of both atoms' shortest: Ca–O 6.0 per nm² at 2.21 Å", "structure": {"cell_A": [[5.709, 0.0, 0.0], [0.0, 5.791, 0.0], [0.0, 0.0, 44.8]], "symbols": "O O Sr Sr O O Sn Sn O O Sr Sr O O O O Sn Sn O O Sr Sr O O O O Sr Sr O O Sn Sn O O Sr Sr O O O O Sn Sn O O Sr Sr O O Ca Ca Ca Ca Ca Ca Ca Ca Ca Ca", "substrate_atoms": 48, "positions_from_the_learned_potential_A": [[1.44, 1.78, 7.0], [4.27, 4.01, 7.0], [1.43, 4.23, 7.22], [4.27, 1.55, 7.22], [2.85, 5.78, 8.76], [5.7, 0.0, 8.74], [1.43, 1.44, 9.0], [4.28, 4.35, 9.0], [2.86, 2.89, 9.31], [0.01, 2.9, 9.31], [4.28, 1.47, 11.03], [1.43, 4.32, 11.02], [4.28, 4.74, 11.02], [1.42, 1.05, 11.02], [2.85, 2.9, 12.74], [0.0, 2.9, 12.74], [4.28, 4.35, 13.03], [1.43, 1.44, 13.03], [2.85, 0.0, 13.27], [0.0, 0.0, 13.27], [4.28, 1.51, 14.85], [1.43, 4.28, 14.85], [4.28, 4.03, 15.06], [1.43, 1.76, 15.06], [1.43, 4.65, 17.23], [4.28, 1.14, 17.23], [1.43, 1.39, 17.44], [4.28, 4.41, 17.44], [2.85, 2.9, 19.01], [0.0, 2.9, 19.01], [1.43, 4.34, 19.26], [4.28, 1.45, 19.26], [2.85, 0.0, 19.55], [0.0, 0.0, 19.55], [4.29, 4.36, 21.2], [1.44, 1.43, 21.2], [4.26, 1.84, 21.3], [1.42, 3.96, 21.3], [2.92, 5.73, 23.09], [0.06, 0.07, 23.09], [4.27, 1.47, 23.3], [1.42, 4.33, 23.3], [2.8, 2.84, 23.61], [5.65, 2.95, 23.61], [4.24, 4.43, 25.05], [1.38, 1.36, 25.05], [4.3, 1.15, 25.37], [1.44, 4.64, 25.37], [4.26, 1.44, 37.8], [4.26, 4.34, 35.24], [4.25, 1.45, 32.65], [4.25, 4.34, 30.02], [4.26, 1.44, 27.55], [1.4, 4.34, 37.8], [1.4, 1.44, 35.24], [1.4, 4.34, 32.65], [1.4, 1.45, 30.02], [1.4, 4.36, 27.54]], "relaxed_positions_A": [[1.44, 1.78, 7.0], [4.27, 4.01, 7.0], [1.43, 4.23, 7.22], [4.27, 1.55, 7.22], [2.85, 5.78, 8.76], [5.7, 0.0, 8.74], [1.43, 1.44, 9.0], [4.28, 4.35, 9.0], [2.86, 2.89, 9.31], [0.01, 2.9, 9.31], [4.28, 1.47, 11.03], [1.43, 4.32, 11.02], [4.28, 4.74, 11.02], [1.42, 1.05, 11.02], [2.85, 2.9, 12.74], [0.0, 2.9, 12.74], [4.28, 4.35, 13.03], [1.43, 1.44, 13.03], [2.85, 0.0, 13.27], [0.0, 0.0, 13.27], [4.28, 1.51, 14.85], [1.43, 4.28, 14.85], [4.28, 4.03, 15.06], [1.43, 1.76, 15.06], [1.43, 4.65, 17.23], [4.28, 1.14, 17.23], [1.43, 1.39, 17.44], [4.28, 4.41, 17.44], [2.85, 2.9, 19.01], [0.0, 2.9, 19.01], [1.43, 4.34, 19.26], [4.28, 1.45, 19.26], [2.85, 0.0, 19.55], [0.0, 0.0, 19.55], [4.32, 4.36, 21.25], [1.46, 1.43, 21.25], [4.25, 1.82, 21.29], [1.39, 3.97, 21.29], [2.97, 5.67, 23.07], [0.12, 0.13, 23.07], [4.27, 1.46, 23.31], [1.41, 4.33, 23.31], [2.72, 2.77, 23.56], [5.58, 3.02, 23.56], [4.19, 4.42, 25.09], [1.34, 1.37, 25.09], [4.31, 1.16, 25.37], [1.46, 4.64, 25.37], [4.26, 1.44, 37.87], [4.25, 4.34, 35.31], [4.25, 1.45, 32.72], [4.25, 4.34, 30.12], [4.25, 1.43, 27.57], [1.4, 4.34, 37.87], [1.4, 1.44, 35.31], [1.4, 4.34, 32.72], [1.39, 1.46, 30.12], [1.39, 4.36, 27.57]], "largest_force_eV_per_A": 0.033}, "notes_on_the_results": {"warnings": ["The Fermi level has reached r²SCAN's own conduction band, whose carriers hold it back, so the barriers are less sure. The edges are read just behind the relaxed atoms.", "A negative barrier's size isn't reliable, since the edges were corrected after the charge had settled, and the k-mesh misses the band's extremum. It means that there is little or no barrier, and that the other is about the gap."]}, "run_times": ["structure search with the learned potential PET-MAD and D3 (58 atoms): 144 s on 16 vCPUs (AMD EPYC).", "r²SCAN+rVV10 potentials and edges of a bulk crystal in our DFT code (24 atoms): 11 s on 16 vCPUs (AMD EPYC).", "HSE06 band edges of a bulk crystal in our DFT code (24 atoms): 8 s on 60 vCPUs (AMD EPYC).", "r²SCAN+rVV10 relaxation of a slab in our DFT code, 2 runs (48 to 58 atoms): 21 to 131 s each on 16 vCPUs (AMD EPYC).", "r²SCAN+rVV10 single point of a slab in our DFT code, 2 runs (48 to 58 atoms): 43 to 82 s each on 16 vCPUs (AMD EPYC, Intel Xeon).", "r²SCAN+rVV10 relaxation of a slab in our DFT code (10 atoms): 36 s on 16 vCPUs (AMD EPYC).", "r²SCAN+rVV10 single point of a slab in our DFT code (10 atoms): 17 s on 16 vCPUs (AMD EPYC)."]}